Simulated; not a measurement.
{"material": "Fm-3m LiH(100) on Fm-3m BaS(100)", "family": "junctions of semiconductors and insulators", "design": {"substrate": "BaS", "film": "LiH", "fit": 1}, "method": "One abrupt interface between two stoichiometric slabs in vacuum, at 0 K, with the film strained to the substrate. Indices are on the axes of each space group's standard setting. Each crystal was relaxed beforehand in r²SCAN+rVV10 in VASP. The learned potential PET-MAD ranked its faces and endings, and with D3 chose the arrangement, and but for magnetic metals and some other magnets set the film's thinning and inner displacements and each slab's far face, which DFT holds as they are. r²SCAN+rVV10 in our DFT code (PAW, 480 eV, dipole correction) relaxed up to 6 Å on each side of the interface, and the same atoms of each slab alone, for up to three pairs of endings. The values are those of the pair with the highest work of separation less the cost of its two cuts, which is the potential's less what the bare slabs gain in DFT. Band edges are those of the unstrained bulk crystals in HSE06, plus any spin–orbit shift from r²SCAN in VASP, lined up by the atoms' potentials in each slab's middle, and followed to the interface along any field there.", "check_against_measurements": {"summary": "The valence offsets were compared with published measurements on 103 pairs, whatever face was measured, and the conduction offsets on 40, many of them derived from measured gaps. They were 0.91 and 0.93 eV off (root mean square). Half of the valence offsets were within 0.38 eV, but 19 missed by over 1 eV, and the worst by 3.9 eV. Sorted afterwards, those with a face that is said to be made neutral by a partly filled plane, or with a warning of a field, did no better than predicting no change, and those with a gap of over 6 eV were about 1.2 eV off. The work and the dipole are unchecked. About a fifth of the library was added after this comparison: most of its magnets, ordered alloys and semimetals, every crystal of over 24 atoms, and those with Pr, Nd or a noble gas.", "properties": {"valence offset": {"bar": "missed, with a mean error in a change of 0.92 eV, against a bar of 0.35 and 1.76 for predicting no change", "least_change_taken_as_resolved": "0.95 eV"}, "conduction offset": {"bar": "missed, with a mean error in a change of 0.70 eV, against a bar of 0.35 and 1.42 for predicting no change", "least_change_taken_as_resolved": "0.95 eV"}}}, "known_limit": "Our DFT code often warns that a k-mesh, which is shifted off Γ, lacks the crystal's symmetry. For 107 bulk crystals with that warning, the HSE06 gaps were within 0.1 eV of VASP's. Its effect on the slabs is untested.", "warnings": ["Nothing tests how far the two crystals would react in time, or whether this interface could be grown. Other faces, endings or oxygen contents can give very different values."], "substrate": {"formula": "BaS", "space_group": "Fm-3m", "lattice_lengths_A": [6.388, 6.388, 6.388], "face": "(100)", "cells_in_the_ending": 1, "outer_planes_before_relaxing": "BaS, BaS at 3.2 Å", "on_the_relaxed_bare_face": "each element's outermost atom lies at a depth of 0.0 Å for Ba and 0.0 Å for S", "hse06_gap_eV": 3.07, "r2scan_rvv10_gap_without_spin_orbit_coupling_eV": 2.5, "spin_orbit_coupling_included": true, "bare_ionisation_energy_eV": 4.92, "bare_electron_affinity_eV": 1.86}, "film": {"formula": "LiH", "space_group": "Fm-3m", "lattice_lengths_A": [3.991, 3.991, 3.991], "face": "(100)", "cells_in_the_ending": 1, "outer_planes_before_relaxing": "LiH, LiH at 2.0 Å", "on_the_relaxed_bare_face": "each element's outermost atom lies at a depth of 0.0 Å for H and 0.1 Å for Li", "note": "The lattice lengths are the unstrained crystal's, and the bare levels the strained film's.", "hse06_gap_eV": 3.96, "r2scan_rvv10_gap_without_spin_orbit_coupling_eV": 3.59, "spin_orbit_coupling_included": false, "bare_ionisation_energy_eV": 5.22, "bare_electron_affinity_eV": 1.25}, "fit": "5 cells of LiH(100) on 2 of BaS(100), with [031] along [001], in 40.8 Å² and 114 atoms; the film is strained by +1.2% and +1.2% in the plane and −0.4% along its normal", "values": {"valence_offset_eV": 0.04, "conduction_offset_eV": 0.93, "work_of_separation_J_per_m2": 0.39, "shortest_distance_across_A": 2.46, "interface_dipole_eV": 0.33, "alignment": "between types I and II, as the two valence edges are nearly level"}, "standard_errors": {}, "definitions": {"valence_offset_eV": "The film's valence edge less the substrate's.", "conduction_offset_eV": "The film's conduction edge less the substrate's.", "work_of_separation_J_per_m2": "The energy to part the interface into two relaxed slabs, with the film still strained.", "shortest_distance_across_A": "The shortest distance between an atom of the substrate and one of the film.", "interface_dipole_eV": "How far joining raises the film's levels against the substrate's, from where a common vacuum level puts them."}, "search": ["the learned potential PET-MAD, with D3's dispersion, relaxed 32 placings, and has a work of separation of 0.46 J/m² for this one", "BaS ends, before relaxing and in one cell of its face, in BaS, BaS at 3.2 Å", "LiH ends, before relaxing and in one cell of its face, in LiH, LiH at 2.0 Å"], "other_endings": [], "bonding": "shortest distance across 2.46 Å (Li–S, the film's atom first); contacts within 1.17 times their covalent radii and 0.7 Å of both atoms' shortest: Li–S 2.5 per nm² at 2.46 Å, Li–Ba 9.8 per nm² at 3.36–3.40 Å", "structure": {"cell_A": [[4.517, 4.517, 0.0], [-4.517, 4.517, 0.0], [0.0, 0.0, 48.0]], "symbols": "Ba S Ba S Ba S Ba S Ba S Ba S Ba S Ba S Ba S Ba S Ba S Ba S Li H Li H Li H Li H Li H Li H Li H Li H Li H Li H Li H Li H Li H Li H Li H Li H Li H Li H Li H Li H Li H Li H Li H Li H Li H Li H Li H Li H Li H Li H Li H Li H Li H Li H Li H Li H Li H Li H Li H Li H Li H Li H Li H Li H Li H", "substrate_atoms": 24, "positions_from_the_learned_potential_A": [[-2.26, 6.78, 6.72], [-4.51, 4.52, 6.72], [0.0, 0.0, 9.86], [2.26, 2.26, 9.85], [2.26, 2.26, 13.06], [0.0, 0.0, 13.06], [0.0, 0.0, 16.26], [2.26, 2.26, 16.26], [2.25, 2.26, 19.47], [4.51, 4.52, 19.47], [4.51, 4.52, 22.6], [2.24, 2.26, 22.68], [-2.26, 2.26, 6.72], [0.0, 4.52, 6.72], [0.0, 4.52, 9.86], [-2.26, 2.26, 9.85], [2.26, 6.78, 13.06], [0.0, 4.52, 13.06], [0.0, 4.52, 16.26], [2.26, 6.78, 16.26], [-2.26, 2.26, 19.44], [-0.01, 4.53, 19.47], [-0.01, 4.52, 22.59], [-2.26, 2.27, 22.55], [-1.32, 5.06, 41.22], [-0.42, 3.25, 41.28], [-0.42, 3.25, 39.31], [-1.32, 5.06, 39.3], [0.48, 1.44, 37.33], [-0.42, 3.25, 37.33], [-0.42, 3.25, 35.35], [1.39, 4.15, 35.35], [-1.32, 5.06, 33.36], [-0.42, 3.25, 33.36], [-0.42, 3.25, 31.37], [-2.23, 2.35, 31.37], [-1.31, 5.03, 29.42], [-0.42, 3.25, 29.4], [-0.46, 3.25, 27.42], [-1.33, 5.02, 27.46], [-1.41, 5.15, 25.58], [-0.34, 3.31, 25.35], [1.39, 4.15, 41.22], [2.29, 2.35, 41.28], [2.29, 2.35, 39.31], [1.39, 4.15, 39.3], [-1.32, 5.06, 37.33], [2.29, 2.35, 37.33], [2.29, 2.35, 35.35], [-0.42, 7.77, 35.35], [1.39, 4.15, 33.36], [2.29, 2.35, 33.36], [2.29, 2.35, 31.37], [0.48, 1.44, 31.37], [1.38, 4.17, 29.42], [2.29, 2.35, 29.43], [2.28, 2.34, 27.55], [1.39, 4.19, 27.47], [1.47, 4.08, 25.6], [2.3, 2.35, 25.78], [-2.23, 2.35, 41.22], [3.2, 5.06, 41.28], [3.19, 5.06, 39.31], [-2.23, 2.35, 39.3], [-0.42, 7.77, 37.33], [3.19, 5.06, 37.33], [3.19, 5.06, 35.35], [0.48, 1.44, 35.35], [-2.23, 2.35, 33.36], [3.19, 5.06, 33.36], [3.19, 5.06, 31.37], [1.39, 4.15, 31.37], [-2.23, 2.35, 29.41], [3.2, 5.06, 29.41], [3.2, 5.1, 27.42], [-2.22, 2.34, 27.41], [-2.24, 2.33, 25.01], [3.25, 4.97, 25.36], [0.48, 1.44, 41.22], [-3.13, 4.16, 41.28], [-3.13, 4.15, 39.31], [0.48, 1.44, 39.3], [-2.23, 2.35, 37.33], [-3.13, 4.15, 37.33], [-3.13, 4.15, 35.35], [-1.32, 5.06, 35.35], [0.48, 1.44, 33.36], [-3.13, 4.15, 33.36], [-3.13, 4.15, 31.37], [-0.42, 7.77, 31.37], [0.47, 1.44, 29.42], [-3.13, 4.15, 29.41], [-3.13, 4.11, 27.43], [0.45, 1.45, 27.45], [0.59, 1.54, 25.55], [-3.19, 4.22, 25.36], [-0.42, 7.77, 41.22], [0.49, 5.96, 41.28], [0.48, 5.96, 39.31], [-0.42, 7.77, 39.3], [1.39, 4.15, 37.33], [0.48, 5.96, 37.33], [0.48, 5.96, 35.35], [-2.23, 2.35, 35.35], [-0.42, 7.77, 33.36], [0.48, 5.96, 33.36], [0.48, 5.96, 31.37], [-1.32, 5.06, 31.37], [-0.41, 7.77, 29.42], [0.49, 5.96, 29.4], [0.53, 5.96, 27.43], [-0.38, 7.77, 27.47], [-0.5, 7.68, 25.62], [0.4, 5.91, 25.37]], "relaxed_positions_A": [[-2.26, 6.78, 6.72], [-4.51, 4.52, 6.72], [0.0, 0.0, 9.86], [2.26, 2.26, 9.85], [2.26, 2.26, 13.06], [0.0, 0.0, 13.06], [0.0, 0.0, 16.26], [2.26, 2.26, 16.26], [2.26, 2.26, 19.45], [4.51, 4.52, 19.45], [4.51, 4.53, 22.59], [2.25, 2.27, 22.62], [-2.26, 2.26, 6.72], [0.0, 4.52, 6.72], [0.0, 4.52, 9.86], [-2.26, 2.26, 9.85], [2.26, 6.78, 13.06], [0.0, 4.52, 13.06], [0.0, 4.52, 16.26], [2.26, 6.78, 16.26], [-2.26, 2.27, 19.42], [-0.0, 4.52, 19.45], [0.0, 4.53, 22.59], [-2.25, 2.28, 22.53], [-1.32, 5.06, 41.32], [-0.42, 3.25, 41.39], [-0.42, 3.25, 39.41], [-1.32, 5.06, 39.41], [0.48, 1.44, 37.44], [-0.42, 3.25, 37.44], [-0.42, 3.25, 35.45], [1.39, 4.15, 35.45], [-1.32, 5.06, 33.46], [-0.42, 3.25, 33.46], [-0.42, 3.25, 31.47], [-2.23, 2.35, 31.47], [-1.32, 5.04, 29.48], [-0.42, 3.25, 29.48], [-0.46, 3.25, 27.47], [-1.33, 5.03, 27.51], [-1.4, 5.14, 25.6], [-0.35, 3.3, 25.36], [1.39, 4.15, 41.32], [2.29, 2.35, 41.39], [2.29, 2.35, 39.41], [1.39, 4.16, 39.41], [-1.32, 5.06, 37.44], [2.29, 2.35, 37.44], [2.29, 2.35, 35.45], [-0.42, 7.77, 35.45], [1.39, 4.15, 33.46], [2.29, 2.35, 33.46], [2.29, 2.35, 31.47], [0.48, 1.44, 31.47], [1.38, 4.16, 29.48], [2.29, 2.35, 29.5], [2.28, 2.34, 27.58], [1.39, 4.18, 27.51], [1.46, 4.08, 25.61], [2.29, 2.35, 25.78], [-2.23, 2.35, 41.32], [3.2, 5.06, 41.39], [3.19, 5.06, 39.41], [-2.23, 2.35, 39.41], [-0.42, 7.77, 37.44], [3.19, 5.06, 37.44], [3.19, 5.06, 35.45], [0.48, 1.44, 35.45], [-2.23, 2.35, 33.46], [3.19, 5.06, 33.46], [3.19, 5.06, 31.47], [1.39, 4.15, 31.47], [-2.23, 2.35, 29.47], [3.2, 5.06, 29.48], [3.2, 5.1, 27.47], [-2.23, 2.34, 27.48], [-2.24, 2.33, 24.99], [3.24, 4.98, 25.37], [0.48, 1.44, 41.32], [-3.13, 4.16, 41.39], [-3.13, 4.15, 39.41], [0.48, 1.45, 39.41], [-2.23, 2.35, 37.44], [-3.13, 4.15, 37.44], [-3.13, 4.15, 35.45], [-1.32, 5.06, 35.45], [0.48, 1.44, 33.46], [-3.13, 4.15, 33.46], [-3.13, 4.15, 31.47], [-0.42, 7.77, 31.47], [0.47, 1.44, 29.48], [-3.13, 4.15, 29.48], [-3.13, 4.11, 27.47], [0.46, 1.45, 27.5], [0.57, 1.52, 25.58], [-3.18, 4.21, 25.37], [-0.42, 7.77, 41.32], [0.49, 5.96, 41.39], [0.48, 5.96, 39.41], [-0.42, 7.77, 39.41], [1.39, 4.15, 37.44], [0.48, 5.96, 37.44], [0.48, 5.96, 35.45], [-2.23, 2.35, 35.45], [-0.42, 7.77, 33.46], [0.48, 5.96, 33.46], [0.48, 5.96, 31.47], [-1.32, 5.06, 31.47], [-0.41, 7.77, 29.48], [0.48, 5.96, 29.48], [0.52, 5.96, 27.48], [-0.39, 7.76, 27.51], [-0.49, 7.69, 25.63], [0.41, 5.91, 25.38]], "largest_force_eV_per_A": 0.037}, "run_times": ["structure search with the learned potential PET-MAD and D3 (114 atoms): 107 s on 16 vCPUs (AMD EPYC).", "r²SCAN+rVV10 potentials and edges of a bulk crystal in our DFT code, 2 runs (2 atoms): 5 s each on 16 vCPUs (AMD EPYC).", "HSE06 band edges of a bulk crystal in our DFT code, 2 runs (2 atoms): 6 to 8 s each on 16 vCPUs (AMD EPYC, Intel Xeon).", "r²SCAN+rVV10 relaxation of a slab in our DFT code, 3 runs (24 to 114 atoms): 22 to 334 s each on 16 vCPUs (AMD EPYC, Intel Xeon).", "r²SCAN+rVV10 single point of a slab in our DFT code, 3 runs (24 to 114 atoms): 13 to 240 s each on 16 vCPUs (AMD EPYC, Intel Xeon)."]}